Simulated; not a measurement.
{"formula": "Fr2KAs", "space_group": "P6_3/mmc", "property": "band gap", "method": {"name": "HSE06, without phonons or spin–orbit coupling, but for the values that name the coupling", "program": "dft", "known_error": "In our tests on 27 semiconductors to which it gave under 1 eV, HSE06 missed the measured gap by 0.2 eV on average."}, "notes": ["The change that spin–orbit coupling makes to the gap is from HSE06 made self-consistent with it.", "The remaining notes are on the crystal's structure and ground state.", "Rough estimates, from structures that learned potentials relaxed, put some other structures of this formula higher, and DFT didn't calculate them.", "Nearly all the compounds of Fr from which the hull is built are copies of like elements' compounds, so a missing competing phase is likelier than usual."], "structure": {"cell": {"a": 5.903, "c": 12.011}, "sites": [["Fr", "4f", "1/3", "2/3", 0.5868], ["K", "2b", 0, 0, 0.25], ["As", "2c", "1/3", "2/3", 0.25]], "relaxed_in": "r²SCAN+rVV10", "starting_structure": "a guess, made by putting other elements into another crystal's structure, with its cell estimated from like compounds, by learned potentials and a fit to DFT's volumes"}, "values": {"band_gap_eV": 0.31, "gap_type": "indirect", "valence_top_at": "M", "conduction_bottom_at": "Γ", "least_direct_gap_eV": 0.52, "least_direct_gap_at": "Γ", "band_gap_with_spin_orbit_eV": 0.31, "least_direct_gap_with_spin_orbit_eV": 0.4}, "ground_state": {"method": "r²SCAN+rVV10", "program": "dft", "energy_above_hull_meV_per_atom": 0, "band_gap_eV": 0.07, "band_gap_with_spin_orbit_eV": 0.08, "magnetic_order": "none"}, "notes_on_the_results": {"notes": ["The coupling changes the ground state's gap by at most a third, and on average narrows its direct gaps by under a third of the least one, so the bands are taken not to be inverted by it."]}, "run_times": {"this_property": ["HSE06 single point with band energies, 4 runs (8 atoms): from 20 s (32 k-points, bands at 2 k-points) to 37 s (75 k-points, bands at 3 k-points) on 32 vCPUs (Intel Xeon), summing to 1.8 min.", "HSE06 single point with band energies, 2 runs (8 atoms, 18 k-points): 26 s (bands at 2 k-points) and 27 s (bands at 3 k-points) on 16 vCPUs (Intel Xeon).", "HSE06+SOC single point (8 atoms, 32 k-points): 61 min on 32 vCPUs (Intel Xeon).", "HSE06+SOC single point with band energies, 2 runs (8 atoms, 32 k-points, bands at 3 k-points): 3.4 to 3.7 h each on 16 vCPUs (Intel Xeon).", "Together these used 147 vCPU-hours."]}}